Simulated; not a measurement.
{"series": "Single impacts of Ar on graphite(0001), at 45° from the normal, aimed at point 4 of an evenly scattered sequence", "what_changes": "the impact's energy", "about": "These values are gathered from the members' own records, and the series may have further members that aren't given here. A pair of members is compared in the methods that have both. The methods disagree on it if two put it in opposite orders, each by more than any stated margin, and it's otherwise too close to tell if one is within that margin. Signs are counted likewise. A percentage is null where the mean size is within the margin. Agreement between methods doesn't show that they're right.", "quantities": [{"quantity": "the share of its energy that the projectile takes away, in %", "methods_and_checks": ["Each value is from one trajectory of a neutral atom into a slab at rest, by Born–Oppenheimer dynamics in VASP in the functional that is named. In r²SCAN this method passed our check against measured scattering and trapping of noble gases on graphite, which doesn't test damage or sputtering. The periodic cells are small, which can change what leaves and the damage. Such cells were tested against much larger ones with Ar, on a learned potential. Where either cell lost an atom off its top, both lost as many in about 70%. The counts of broken bonds differed by 28% of their mean. Bonds are judged by distance."], "members": [{"member": "5 eV", "note": "In r²SCAN: The Ar is reflected, and keeps 2.77 eV (55.4% of its energy). Nothing else leaves within 224 fs. No bond is left broken or new. Its own record lists a doubt.", "r²SCAN": 55.4}, {"member": "14 eV", "note": "In r²SCAN: The Ar is reflected, and keeps 6.29 eV (44.9% of its energy). Nothing else leaves within 174 fs. No bond is left broken or new. Its own record lists a doubt.", "r²SCAN": 44.9}]}, {"quantity": "the projectile's greatest depth beneath the host's highest atom, in Å", "methods_and_checks": ["Each value is from one trajectory of a neutral atom into a slab at rest, by Born–Oppenheimer dynamics in VASP in the functional that is named. In r²SCAN this method passed our check against measured scattering and trapping of noble gases on graphite, which doesn't test damage or sputtering."], "members": [{"member": "5 eV", "note": "Its own record lists a doubt.", "r²SCAN": -2.0}, {"member": "14 eV", "note": "Its own record lists a doubt.", "r²SCAN": -1.61}]}, {"quantity": "the greatest kinetic energy of any of the slab's atoms, in eV", "methods_and_checks": ["Each value is from one trajectory of a neutral atom into a slab at rest, by Born–Oppenheimer dynamics in VASP in the functional that is named. In r²SCAN this method passed our check against measured scattering and trapping of noble gases on graphite, which doesn't test damage or sputtering."], "members": [{"member": "5 eV", "note": "Its own record lists a doubt.", "r²SCAN": 0.32}, {"member": "14 eV", "note": "Its own record lists a doubt.", "r²SCAN": 1.36}]}, {"quantity": "the potential energy at the step with the greatest force on the projectile, in eV", "methods_and_checks": ["Single points in VASP on structures from one r²SCAN trajectory for each member, counted from the slab at rest and the projectile far away. All the methods share those structures, and what an impact leaves is partly chance, so their agreement doesn't make a jump between members a trend. No such energy has been checked against a measurement."], "members": [{"member": "5 eV", "note": "Its own record lists a doubt.", "r²SCAN": 1.92, "r²SCAN+rVV10": 1.79, "PBEsol": 1.74, "RPBE": 2.19}, {"member": "14 eV", "note": "Its own record lists a doubt.", "r²SCAN": 5.36, "r²SCAN+rVV10": 5.18, "PBEsol": 4.88, "RPBE": 5.68}], "agreement": {"margin": 0.2, "all methods": {"on_each_member's_sign": {"agree": 2, "disagree": 0}, "on_each_pair's_order": {"agree": 1, "disagree": 0}}, "r²SCAN+rVV10 against r²SCAN": {"on_each_member's_sign": {"agree": 2, "disagree": 0}, "on_each_pair's_order": {"agree": 1, "disagree": 0}, "mean_difference": -0.155, "mean_absolute_difference_as_percent_of_the_mean_size": 4.3, "mean_absolute_difference_in_changes_between_members_as_percent_of_their_mean_size": 1.5}, "PBEsol against r²SCAN": {"on_each_member's_sign": {"agree": 2, "disagree": 0}, "on_each_pair's_order": {"agree": 1, "disagree": 0}, "mean_difference": -0.33, "mean_absolute_difference_as_percent_of_the_mean_size": 9.1, "mean_absolute_difference_in_changes_between_members_as_percent_of_their_mean_size": 8.7}, "RPBE against r²SCAN": {"on_each_member's_sign": {"agree": 2, "disagree": 0}, "on_each_pair's_order": {"agree": 1, "disagree": 0}, "mean_difference": 0.295, "mean_absolute_difference_as_percent_of_the_mean_size": 8.1, "mean_absolute_difference_in_changes_between_members_as_percent_of_their_mean_size": 1.5}}}]}